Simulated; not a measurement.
{"material": "Imm2 Cu₂GeTe₃(101) on P-3m1 CaCd₂As₂(0001)", "family": "metals on semiconductors and insulators", "design": {"substrate": "CaCd2As2", "film": "Cu2GeTe3", "fit": 1}, "method": "One abrupt interface between two stoichiometric slabs in vacuum, at 0 K, with the film strained to the substrate. Indices are on the axes of each space group's standard setting. Each crystal was relaxed beforehand in r²SCAN+rVV10 in VASP. The learned potential PET-MAD ranked its faces and endings, and with D3 chose the arrangement, and but for magnetic metals and some other magnets set the film's thinning and inner displacements and each slab's far face, which DFT holds as they are. r²SCAN+rVV10 in our DFT code (PAW, 480 eV, dipole correction) relaxed up to 6 Å on each side of the interface, and the same atoms of each slab alone, for up to three pairs of endings. The values are those of the pair with the highest work of separation less the cost of its two cuts, which is the potential's less what the bare slabs gain in DFT. Band edges are those of the unstrained bulk crystals in HSE06, plus any spin–orbit shift from r²SCAN in VASP, lined up by the atoms' potentials in each slab's middle, and followed to the interface along any field there.", "check_against_measurements": {"summary": "The barriers were compared with published measurements on 249 pairs, whatever face was measured and with a pair's two barriers related by its measured gap, and were 0.45 eV off for electrons and 0.53 for holes (root mean square), with the largest misses on wide gaps. Their differences between two substrates under one metal beat predicting none, though for electrons only narrowly without the gaps of over 5 eV, but those between two metals on one substrate didn't: they were 0.44 eV off against 0.38, though 70% of those measured at 0.2 eV or more had the right sign. The works were compared with those of 62 pairs, mostly from liquid drops on ceramics or glass and then raised by 28% (the median by which the solid metals' calculated surface energies exceed their liquids' measured surface tensions), and were 0.76 J/m² too high on average, most of all on nitrides, SiC and diamond, and their differences were worse than predicting none (1.04 against 0.54 J/m²). The dipole is unchecked. Where two metals' barriers were calculated to differ by 0.65 eV or more, the measured difference was typically a third of that, so a ranking of metals is the calculation's, and may not hold in real contacts. The 25 electron barriers that were calculated at 0.6 eV or less, with 1.5 eV or more for holes, were 0.5 eV too low on average. About a fifth of the library was added after this comparison: most of its magnets, ordered alloys and semimetals, every crystal of over 24 atoms, and those with Pr, Nd or a noble gas. Eleven electron barriers with those metals, seven of them Cr's, were then 0.77 eV off, or 0.43 without Cr on BN, which was 2.2 eV too low. Three more were stopped unfinished.", "properties": {"electron barrier": {"bar": "missed, with an error in a change of substrate of 0.63 eV, against a bar of 0.40 and 1.31 for predicting no change", "least_change_taken_as_resolved": "0.65 eV"}, "hole barrier": {"bar": "missed, with an error in a change of substrate of 0.80 eV, against a bar of 0.40 and 1.71 for predicting no change", "least_change_taken_as_resolved": "0.8 eV"}}, "failed": {"a barrier's change between two metals on one substrate": "an error of 0.44 eV, against a bar of 0.40 and 0.38 for predicting no change", "work of separation": "an error in a change of 1.04 J/m², against a bar of 0.45 and 0.54 for predicting no change"}}, "known_limit": "Against measurements of liquid metals on crystals with a gap, this method's works of separation did worse than predicting no change. They are those of ideal, clean faces, and can be many times the measured ones, above all on diamond, SiC and nitrides.", "warnings": ["Nothing tests how far the two crystals would react in time, or whether this interface could be grown. Other faces, endings or oxygen contents can give very different values."], "substrate": {"formula": "CaCd2As2", "space_group": "P-3m1", "lattice_lengths_A": [4.398, 4.398, 7.155], "face": "(0001)", "cells_in_the_ending": 1, "outer_planes_before_relaxing": "Cd, As at 0.9 Å, Ca at 2.6 Å", "on_the_relaxed_bare_face": "each element's outermost atom lies at a depth of 0.0 Å for Cd, 0.6 Å for As and 2.4 Å for Ca", "hse06_gap_eV": 0.91, "r2scan_rvv10_gap_without_spin_orbit_coupling_eV": 0.77, "spin_orbit_coupling_included": true, "bare_ionisation_energy_eV": 4.22, "bare_electron_affinity_eV": 3.32}, "film": {"formula": "Cu2GeTe3", "space_group": "Imm2", "lattice_lengths_A": [4.28, 12.592, 5.886], "face": "(101)", "cells_in_the_ending": 1, "outer_planes_before_relaxing": "Cu₂Ge, Te₃ at 0.9 Å", "on_the_relaxed_bare_face": "each element's outermost atom lies at a depth of 0.0 Å for Ge, 1.0 Å for Cu and 1.1 Å for Te", "note": "The lattice lengths are the unstrained crystal's, and the bare levels the strained film's.", "bare_work_function_eV": 4.76}, "fit": "1 cell of Cu₂GeTe₃(101) on 3 of CaCd₂As₂(0001), with [10-1] along [1-100], in 50.2 Å² and 84 atoms; the film is strained by +4.8% and +4.7% in the plane and −3.0% along its normal", "values": {"electron_barrier_eV": 0.44, "hole_barrier_eV": 0.46, "work_of_separation_J_per_m2": 0.92, "shortest_distance_across_A": 2.5, "interface_dipole_eV": 1.0}, "standard_errors": {}, "definitions": {"electron_barrier_eV": "The substrate's conduction edge less the Fermi level.", "hole_barrier_eV": "The Fermi level less the substrate's valence edge.", "work_of_separation_J_per_m2": "The energy to part the interface into two relaxed slabs, with the film still strained.", "shortest_distance_across_A": "The shortest distance between an atom of the substrate and one of the film.", "interface_dipole_eV": "How far joining raises the film's levels against the substrate's, from where a common vacuum level puts them."}, "search": ["the learned potential PET-MAD, with D3's dispersion, relaxed 32 placings, and has a work of separation of 0.93 J/m² for this one", "CaCd₂As₂ ends, before relaxing and in one cell of its face, in Cd, As at 0.9 Å, Ca at 2.6 Å", "Cu₂GeTe₃ ends, before relaxing and in one cell of its face, in Cu₂Ge, Te₃ at 0.9 Å"], "other_endings": [], "bonding": "shortest distance across 2.50 Å (Cu–As, the film's atom first); contacts within 1.17 times their covalent radii and 0.7 Å of both atoms' shortest: Cu–As 4.0 per nm² at 2.50 Å, Ge–As 2.0 per nm² at 2.61 Å, Cu–Cd 11.9 per nm² at 2.83–2.94 Å, Te–Cd 6.0 per nm² at 3.24–3.30 Å", "structure": {"cell_A": [[0.0, 7.617, 0.0], [-6.597, -3.808, 0.0], [0.0, 0.0, 53.76]], "symbols": "Cd As Ca As Cd Cd As Ca As Cd Cd As Ca As Cd Cd As Ca As Cd Cd As Ca As Cd Cd As Ca As Cd Cd As Ca As Cd Cd As Ca As Cd Cd As Ca As Cd Cd As Ca As Cd Cd As Ca As Cd Cd As Ca As Cd Te Te Te Ge Cu Cu Te Te Te Ge Cu Cu Te Te Te Ge Cu Cu Te Te Te Ge Cu Cu", "substrate_atoms": 60, "positions_from_the_learned_potential_A": [[-2.2, 1.27, 7.39], [-4.4, 2.54, 7.96], [-4.4, 0.0, 9.77], [-2.2, 1.27, 11.45], [-4.4, 2.54, 12.36], [-2.2, 1.27, 14.27], [-4.4, 2.54, 15.2], [-4.4, 0.0, 16.89], [-2.2, 1.27, 18.58], [-4.4, 2.54, 19.52], [-2.2, 1.27, 21.42], [-4.4, 2.54, 22.36], [-4.4, 0.0, 24.05], [-2.2, 1.27, 25.73], [-4.4, 2.54, 26.67], [-2.2, 1.27, 28.58], [-4.4, 2.54, 29.51], [-4.41, 0.0, 31.15], [-2.2, 1.3, 33.17], [-4.55, 2.61, 33.8], [-4.4, -2.54, 7.39], [-0.0, 2.54, 7.96], [-6.59, -3.8, 9.77], [-4.4, -2.54, 11.45], [0.0, 2.54, 12.36], [-4.4, -2.54, 14.27], [0.0, 2.54, 15.2], [0.0, 0.0, 16.89], [-4.4, -2.54, 18.58], [0.0, 2.54, 19.52], [-4.4, -2.54, 21.42], [0.0, 2.54, 22.36], [0.0, 0.0, 24.05], [-4.4, -2.54, 25.73], [0.0, 2.54, 26.67], [-4.4, -2.54, 28.58], [-0.01, 2.53, 29.51], [-6.59, -3.81, 31.16], [-4.39, 5.07, 32.76], [-6.44, -1.2, 33.79], [-0.0, 5.08, 7.39], [-2.2, -1.27, 7.96], [-2.2, 3.81, 9.77], [-0.0, 5.08, 11.45], [-2.2, 6.35, 12.36], [0.0, 5.08, 14.27], [-2.2, 6.35, 15.2], [-2.2, 3.81, 16.89], [0.0, 5.08, 18.58], [-2.2, 6.35, 19.52], [0.0, 5.08, 21.42], [-2.2, 6.35, 22.36], [-2.2, 3.81, 24.05], [0.0, 5.08, 25.73], [-2.2, 6.35, 26.67], [0.0, 5.08, 28.58], [-2.2, -1.26, 29.51], [-2.2, 3.81, 31.16], [-0.02, 5.07, 32.76], [-2.2, 6.24, 33.73], [-6.58, 3.72, 46.36], [-4.43, -0.08, 46.37], [-2.21, 3.74, 46.33], [-2.21, 1.17, 45.64], [-4.41, 5.01, 45.61], [-0.01, 5.0, 45.61], [-6.51, 1.2, 43.04], [-4.47, 5.01, 43.04], [-2.2, 1.29, 42.92], [-2.19, 6.22, 42.28], [-4.41, 2.54, 42.22], [-6.58, -1.26, 42.23], [-6.53, -1.34, 39.67], [-4.45, 2.46, 39.67], [-2.19, -1.2, 39.59], [-2.19, 3.73, 38.96], [-4.43, -0.02, 38.9], [-6.55, 3.79, 38.9], [-6.44, 3.7, 36.34], [-4.55, -0.11, 36.34], [-2.2, 3.98, 36.29], [-2.2, 1.2, 35.69], [-4.42, -2.53, 35.28], [-6.58, 1.27, 35.28]], "relaxed_positions_A": [[-2.2, 1.27, 7.39], [-4.4, 2.54, 7.96], [-4.4, 0.0, 9.77], [-2.2, 1.27, 11.45], [-4.4, 2.54, 12.36], [-2.2, 1.27, 14.27], [-4.4, 2.54, 15.2], [-4.4, 0.0, 16.89], [-2.2, 1.27, 18.58], [-4.4, 2.54, 19.52], [-2.2, 1.27, 21.42], [-4.4, 2.54, 22.36], [-4.4, 0.0, 24.05], [-2.2, 1.27, 25.73], [-4.4, 2.54, 26.67], [-2.2, 1.27, 28.58], [-4.4, 2.54, 29.5], [-4.39, 0.02, 31.2], [-2.2, 1.31, 33.21], [-4.52, 2.6, 33.84], [-4.4, -2.54, 7.39], [-0.0, 2.54, 7.96], [-6.59, -3.8, 9.77], [-4.4, -2.54, 11.45], [0.0, 2.54, 12.36], [-4.4, -2.54, 14.27], [0.0, 2.54, 15.2], [0.0, 0.0, 16.89], [-4.4, -2.54, 18.58], [0.0, 2.54, 19.52], [-4.4, -2.54, 21.42], [0.0, 2.54, 22.36], [0.0, 0.0, 24.05], [-4.4, -2.54, 25.73], [0.0, 2.54, 26.67], [-4.4, -2.54, 28.58], [-0.0, 2.54, 29.5], [-6.6, -3.79, 31.2], [-4.38, 5.08, 32.75], [-6.47, -1.2, 33.83], [-0.0, 5.08, 7.39], [-2.2, -1.27, 7.96], [-2.2, 3.81, 9.77], [-0.0, 5.08, 11.45], [-2.2, 6.35, 12.36], [0.0, 5.08, 14.27], [-2.2, 6.35, 15.2], [-2.2, 3.81, 16.89], [0.0, 5.08, 18.58], [-2.2, 6.35, 19.52], [0.0, 5.08, 21.42], [-2.2, 6.35, 22.36], [-2.2, 3.81, 24.05], [0.0, 5.08, 25.73], [-2.2, 6.35, 26.67], [0.0, 5.08, 28.58], [-2.2, -1.26, 29.5], [-2.2, 3.8, 31.2], [-0.01, 5.08, 32.75], [-2.2, 6.27, 33.79], [-6.58, 3.7, 46.32], [-4.43, -0.11, 46.32], [-2.21, 3.72, 46.29], [-2.21, 1.15, 45.6], [-4.42, 4.98, 45.57], [-0.01, 4.98, 45.57], [-6.51, 1.18, 43.0], [-4.47, 4.98, 42.99], [-2.2, 1.26, 42.88], [-2.19, 6.19, 42.23], [-4.41, 2.52, 42.18], [-6.58, -1.29, 42.19], [-6.54, -1.38, 39.65], [-4.46, 2.43, 39.64], [-2.2, -1.23, 39.55], [-2.2, 3.72, 38.92], [-4.46, -0.06, 38.85], [-6.54, 3.76, 38.85], [-6.38, 3.63, 36.29], [-4.6, -0.17, 36.29], [-2.21, 4.09, 36.27], [-2.19, 1.2, 35.82], [-4.44, -2.56, 35.25], [-6.56, 1.24, 35.25]], "largest_force_eV_per_A": 0.05}, "run_times": ["structure search with the learned potential PET-MAD and D3 (84 atoms): 124 s on 16 vCPUs (AMD EPYC).", "r²SCAN+rVV10 potentials and edges of a bulk crystal in our DFT code (5 atoms): 4 s on 16 vCPUs (AMD EPYC).", "HSE06 band edges of a bulk crystal in our DFT code (5 atoms): 9 s on 16 vCPUs (AMD EPYC).", "r²SCAN+rVV10 relaxation of a slab in our DFT code, 3 runs (24 to 84 atoms): 112 to 760 s each on 16 vCPUs (AMD EPYC, Intel Xeon).", "r²SCAN+rVV10 single point of a slab in our DFT code, 3 runs (24 to 84 atoms): 77 to 314 s each on 16 vCPUs (AMD EPYC, Intel Xeon)."]}